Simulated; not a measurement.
{"property": "how strain changes a point defect's energies", "host": "monoclinic ZrO2", "formula": "ZrO2", "defect": "Co on a site of Zr", "symbol": "Co_Zr", "method": "Plane-wave PAW DFT, in a supercell of 144 sites with one k-point away from Γ, Gaussian smearing of 0.01 eV and no symmetry, at 0 K and without vibrations, dispersion or spin–orbit coupling. Each charge starts from its own lowest site, structure and spin, which a search of many sites, rebonded shapes and random moves had found in r²SCAN and HSE06, without strain. HSE06 relaxed the atoms to 0.005 eV/Å without strain, and to 0.01 at each strain of the series. DD-r²SCAN and r²SCAN each moved the atoms again, without strain. Each method has its own lattice and elastic constants, and its cutoff's middle is 510 eV in HSE06, 570 eV in DD-r²SCAN and 570 eV in r²SCAN. DD-r²SCAN is a dielectric-dependent global hybrid on r²SCAN, whose 20.6% of exact exchange is the inverse of r²SCAN's optical permittivity. Each relaxed cell was searched for lower electronic states, with an open shell's net spin held. A strained one starts from the unstrained structure and magnetic order, so another form may come lower under strain. Dipoles come from the stress less the perfect supercell's, averaged over the defect's own symmetry. Charged formation energies have Kumagai and Oba's correction, with r²SCAN's static permittivity and its slope in the strain. Their dipoles take the band edge's own slope, in place of the program's estimated offset.", "known_error": "Against measurements, and as a share of their mean size, HSE06 missed the volumes of 12 dopants in Si, Ge, GaAs and diamond by 20% on average, the pressure shifts of 16 levels in Si, Ge, GaAs and InP by 19%, and the traceless dipoles of 6 defects in Si and diamond by 26%, with every clear sign right. Most of those levels' shifts are largely the band's own. No other host was checked, and so no oxide or nitride.", "definitions": "Strain and stress are positive in tension. The conventional cell's a lies along x and its b in the plane of x and y, and tensors are listed as xx, yy, zz, yz, xz and xy. The elastic dipole is minus the formation energy's slope in the strain, with the atoms' chemical potentials fixed. The relaxation volume is that energy's slope in the pressure, where 1 Å³ is 6.24 meV/GPa. It's the crystal's change of volume at a fixed number of sites. An atom's listed neighbours are only its nearest, and may leave out bonds that are over about a tenth longer. A charged defect's values depend on where its electrons go, and have the Fermi level tied to the valence band's top unless they name the conduction band. Where a strain splits either edge, dipoles and slopes take its mean, while the series takes the highest valence state and the lowest conduction one. Under biaxial strain the crystal is a film on the named plane with a free face, and under uniaxial stress a bar along the named direction with free sides, both by linear elasticity. The values hold only for the printed form and its copies under the host's symmetry. Any form on an unlike site or along an unlike bond wasn't strained, though it can lie close in energy and have slopes of the other sign.", "notes": ["By the search it can also take the charge +1 and +2, at which it wasn't strained.", "All the methods share a supercell and k-point that needn't have the host's symmetry. Where an unpaired electron has nearly equal orbitals to choose from, that can pick one or turn the dipole.", "In r²SCAN the program doubted the state or energy of the charge 0 (changed_orbitals)."], "host_crystal": {"space_group": "P2_1/c", "a_b_c_Å": {"HSE06": [5.15, 5.197, 5.323], "DD-r²SCAN": [5.135, 5.199, 5.305], "r²SCAN": [5.153, 5.225, 5.33]}, "β_in_HSE06_degrees": 99.6, "volume_per_atom_Å3": {"HSE06": 11.71, "DD-r²SCAN": 11.65, "r²SCAN": 11.8}, "bulk_modulus_GPa": {"HSE06": 203, "DD-r²SCAN": 185, "r²SCAN": 176}, "elastic_constants_in_HSE06_GPa": {"C11": 344, "C12": 177, "C13": 107, "C15": 45, "C22": 393, "C23": 170, "C25": -6, "C33": 293, "C35": 1, "C44": 87, "C46": -10, "C55": 92, "C66": 130}, "band_gap_eV": {"HSE06": 5.3, "DD-r²SCAN": 6.02, "r²SCAN": 4.15}, "gap_under_pressure_meV_per_GPa": {"HSE06": -3.6, "DD-r²SCAN": 1.9, "r²SCAN": 0.8}, "dipole_to_add_per_unit_charge_for_the_conduction_band_in_HSE06_eV": [0.1, 3.7, -3.5, 0.0, -2.1, 0.0]}, "states": [{"charge": 0, "net_spin_μB": 5, "structure_in_HSE06": {"point_group_within_0.04_Å": "1", "in_words": "One Co has 1 O at 1.84 Å and 5 O at 2.06 to 2.13 Å, and lies 0.32 Å from a site of Zr, which in the perfect crystal has 7 neighbours at a mean 2.15 Å. The largest moments, in μB, are 3.19 on Co, 0.87 on O, 0.29 on O and 0.12 on O.", "nearest_atoms_Å": ["Co 0.00 0.00 0.00", "O -1.61 0.88 -0.08", "O 1.15 1.38 -1.01", "O -0.76 -0.90 -1.69", "O 1.53 -1.24 -0.69", "O -1.11 -1.55 0.93", "O 0.72 1.21 1.61"]}, "Bader_charges_and_volumes_in_HSE06": "Co +1.81 e and 8.0 Å³; the perfect host's O -1.36 e and 12.7 Å³; the perfect host's Zr +2.73 e and 9.8 Å³", "elastic_dipole_eV": {"HSE06": [-2.2, -6.5, -0.3, -2.1, 2.2, -0.5], "DD-r²SCAN": [-2.2, -7.2, 0.5, -2.2, 2.1, -0.5], "r²SCAN": [-5.9, -7.7, -2.8, -2.0, 0.0, -1.9]}, "relaxation_volume_Å3": {"HSE06": -1.8, "DD-r²SCAN": -1.1, "r²SCAN": -3.8}, "slopes_of_the_formation_energy": {"meV_per_%_of_biaxial_strain": {"(0 0 1)": {"HSE06": 95, "DD-r²SCAN": 107, "r²SCAN": 107}}, "meV_per_%_of_strain_under_uniaxial_stress": {"[1 0 0]": {"HSE06": 7, "DD-r²SCAN": 1, "r²SCAN": 25}}}}, {"charge": -1, "net_spin_μB": 4, "structure_in_HSE06": {"point_group_within_0.04_Å": "1", "in_words": "One Co has 5 O at 1.88 to 2.26 Å, and lies 0.20 Å from a site of Zr, which in the perfect crystal has 7 neighbours at a mean 2.15 Å. The largest moments, in μB, are 3.19 on Co, 0.20 on O, 0.14 on O and 0.13 on O.", "nearest_atoms_Å": ["Co 0.00 0.00 0.00", "O -1.51 1.11 -0.18", "O -0.98 -1.47 0.85", "O -0.67 -0.71 -1.77", "O 1.63 -1.08 -0.80", "O 0.80 1.42 1.56"]}, "Bader_charges_and_volumes_in_HSE06": "Co +1.81 e and 8.2 Å³", "elastic_dipole_eV": {"HSE06": [-2.1, -6.7, -3.3, -0.4, 1.1, -1.7], "DD-r²SCAN": [-1.7, -8.0, -1.7, -0.3, 0.9, -1.9], "r²SCAN": [-1.5, -6.8, -2.1, -0.3, 0.2, -1.5]}, "relaxation_volume_Å3": {"HSE06": -2.7, "DD-r²SCAN": -1.7, "r²SCAN": -1.8}, "relaxation_volume_with_the_Fermi_level_at_the_conduction_band_Å3": {"HSE06": -2.1, "DD-r²SCAN": -2.0, "r²SCAN": -1.9}, "slopes_of_the_formation_energy": {"meV_per_%_of_biaxial_strain": {"(0 0 1)": {"HSE06": 61, "DD-r²SCAN": 82, "r²SCAN": 63}}, "meV_per_%_of_strain_under_uniaxial_stress": {"[1 0 0]": {"HSE06": -5, "DD-r²SCAN": -14, "r²SCAN": -14}}}}, {"charge": -2, "net_spin_μB": 3, "structure_in_HSE06": {"point_group_within_0.04_Å": "1", "in_words": "One Co has 6 O at 2.06 to 2.30 Å and 1 O at 2.46 Å, and lies on a site of Zr, which in the perfect crystal has 7 neighbours at a mean 2.15 Å. The largest moments, in μB, are 2.72 on Co.", "nearest_atoms_Å": ["Co 0.00 0.00 0.00", "O -1.72 1.10 -0.27", "O -1.16 -1.55 0.81", "O -0.76 -0.75 -1.88", "O 0.72 1.46 1.51", "O 1.66 -1.16 -0.97", "O 1.19 1.57 -1.19", "O 1.25 -1.16 1.78"]}, "Bader_charges_and_volumes_in_HSE06": "Co +1.45 e and 9.6 Å³", "elastic_dipole_eV": {"HSE06": [6.7, -1.5, -2.9, 0.2, -0.4, -0.1], "DD-r²SCAN": [7.6, -2.3, -0.4, 0.2, -0.8, -0.1], "r²SCAN": [6.6, -2.9, -1.0, 0.2, -0.8, -0.1]}, "relaxation_volume_Å3": {"HSE06": 0.9, "DD-r²SCAN": 2.9, "r²SCAN": 2.3}, "relaxation_volume_with_the_Fermi_level_at_the_conduction_band_Å3": {"HSE06": 2.1, "DD-r²SCAN": 2.2, "r²SCAN": 2.0}, "slopes_of_the_formation_energy": {"meV_per_%_of_biaxial_strain": {"(0 0 1)": {"HSE06": -82, "DD-r²SCAN": -60, "r²SCAN": -50}}, "meV_per_%_of_strain_under_uniaxial_stress": {"[1 0 0]": {"HSE06": -79, "DD-r²SCAN": -92, "r²SCAN": -84}}}}], "levels": [{"transition": "(0/-1)", "above_the_valence_band_eV": {"HSE06": 0.89, "DD-r²SCAN": 1.33, "r²SCAN": 0.61}, "growth_of_its_distance_from_the_valence_band_meV_per_GPa": {"HSE06": -6, "DD-r²SCAN": -4, "r²SCAN": 13}, "growth_of_its_distance_from_the_conduction_band_meV_per_GPa": {"HSE06": 2, "DD-r²SCAN": 6, "r²SCAN": -12}}, {"transition": "(-1/-2)", "above_the_valence_band_eV": {"HSE06": 2.1, "DD-r²SCAN": 2.47, "r²SCAN": 1.74}, "growth_of_its_distance_from_the_valence_band_meV_per_GPa": {"HSE06": 23, "DD-r²SCAN": 28, "r²SCAN": 25}, "growth_of_its_distance_from_the_conduction_band_meV_per_GPa": {"HSE06": -26, "DD-r²SCAN": -26, "r²SCAN": -25}}], "agreement_of_the_methods": "Each of the defect's volumes and slopes has 3 methods. Of the 15 that aren't close to zero, they differ on the sign of 2 (the shift of (0/-1) from the valence band and the shift of (0/-1) from the conduction band), and their range is a median 38% of the largest size. They differ on the order of the charges' volumes.", "series_in_HSE06": {"hydrostatic_pressure": {"volume_change_%": [-1.5, 0.0, 1.5], "pressure_GPa": [2.91, 0.0, -3.05], "band_gap_eV": [5.294, 5.296, 5.311], "charge_0": {"change_in_formation_energy_meV": [-31, 0, 34], "mean_distance_from_Co_to_its_3_nearest_O_Å": [1.977, 1.984, 1.99]}, "charge_-1": {"change_in_formation_energy_meV": [-41, 0, 56], "mean_distance_from_Co_to_its_3_nearest_O_Å": [1.957, 1.956, 1.953]}, "charge_-2": {"change_in_formation_energy_meV": [37, 0, -8], "mean_distance_from_Co_to_its_6_nearest_O_Å": [2.168, 2.179, 2.193]}, "(0/-1)_above_the_valence_band_eV": [0.877, 0.888, 0.91], "(-1/-2)_above_the_valence_band_eV": [2.177, 2.098, 2.035]}, "biaxial_strain_on_(0 0 1)": {"strain_%": [-2.0, -1.0, 0.0, 1.0, 2.0], "stress_GPa": [-8.19, -4.09, 0.0, 3.97, 7.74], "volume_change_per_unit_strain": 1.05, "band_gap_eV": [5.553, 5.396, 5.296, 5.226, 5.17], "rise_of_the_valence_top_beyond_its_mean_slope_meV": [-42, -12, 0, -10, -36], "charge_0": {"change_in_formation_energy_meV": [-212, -101, 0, 86, 156], "mean_distance_from_Co_to_its_3_nearest_O_Å": [1.986, 1.984, 1.984, 1.984, 1.985]}, "charge_-1": {"change_in_formation_energy_meV": [-125, -62, 0, 56, 98], "mean_distance_from_Co_to_its_3_nearest_O_Å": [1.955, 1.956, 1.956, 1.951, 1.944]}, "charge_-2": {"change_in_formation_energy_meV": [194, 92, 0, -76, -143], "mean_distance_from_Co_to_its_6_nearest_O_Å": [2.144, 2.16, 2.179, 2.199, 2.219]}, "(0/-1)_above_the_valence_band_eV": [0.974, 0.927, 0.888, 0.858, 0.83], "(-1/-2)_above_the_valence_band_eV": [2.418, 2.253, 2.098, 1.966, 1.858]}, "uniaxial_stress_along_[1 0 0]": {"strain_%": [-1.0, 0.0, 1.0], "stress_GPa": [-2.3, 0.0, 2.43], "volume_change_per_unit_strain": 0.47, "band_gap_eV": [5.296, 5.296, 5.285], "charge_0": {"change_in_formation_energy_meV": [-7, 0, 7], "mean_distance_from_Co_to_its_3_nearest_O_Å": [1.983, 1.984, 1.984]}, "charge_-1": {"change_in_formation_energy_meV": [7, 0, -3], "mean_distance_from_Co_to_its_3_nearest_O_Å": [1.956, 1.956, 1.955]}, "charge_-2": {"change_in_formation_energy_meV": [80, 0, -78], "mean_distance_from_Co_to_its_6_nearest_O_Å": [2.176, 2.179, 2.183]}, "(0/-1)_above_the_valence_band_eV": [0.902, 0.888, 0.878], "(-1/-2)_above_the_valence_band_eV": [2.171, 2.098, 2.023]}}, "run_times": ["HSE06 relaxation and search for lower states of the perfect supercell, in the DFT code (144 atoms): 37 s on one H200.", "HSE06 relaxation and search for lower states, in the DFT code, 3 runs (144 atoms): 34 to 51 s each on one H200.", "HSE06 relaxations and searches for lower states under strain of the perfect supercell, in the DFT code, 2 runs (144 atoms): 54 to 107 s each on one H100.", "HSE06 relaxations and searches for lower states under strain of the perfect supercell, in the DFT code (144 atoms): 51 s on one H200.", "HSE06 relaxations and searches for lower states under strain, in the DFT code, 3 runs (144 atoms): 242 to 308 s each on one H200.", "DD-r²SCAN relaxation and search for lower states of the perfect supercell, in the DFT code (144 atoms): 49 s on one H200.", "DD-r²SCAN relaxation and search for lower states, in the DFT code, 3 runs (144 atoms): 46 to 66 s each on one H200.", "r²SCAN relaxation and search for lower states of the perfect supercell, in the DFT code (144 atoms): 147 s on 8 vCPUs (AMD EPYC).", "r²SCAN relaxation and search for lower states, in the DFT code, 3 runs (144 atoms): 243 to 346 s each on 8 vCPUs (AMD EPYC)."]}